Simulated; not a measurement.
{"reaction": "WBr3F2 + HF → WBr2F3 + HBr", "what": "Protolysis in the gas: the F of HF takes the place of Br on W, and that leaves with its H.", "about": "One reaction of two uncharged molecules in the gas. The first is a precursor for atomic layer or chemical vapour deposition, a fragment of one or the product of its earlier exchanges, and the other a co-reactant, etchant, by-product or radical that it may meet. Such reactions run where doses overlap, and are only analogues of those on a surface. The reaction was listed by rule, so the same pair may react faster in another way, and its molecules may never have been made. Each is taken as a monomer, though some, such as BH3 and many of Al's, dimerise. Formulas show which atoms are joined, and no multiple bonds.", "method": {"program": "PySCF 2.15.1, in Gaussian basis sets with density fitting. Elements beyond Kr have scalar-relativistic core potentials, and lighter ones no relativity.", "search": "The learned potential OrbMol-v2 searched each molecule's shapes, conformers and spins. It sought the path from random guesses with the bonds half made, and by drawing the free molecules together, and followed each saddle down on both sides. Isomers of one complex are taken to interconvert freely.", "structures": "The lowest few forms of each molecule and the lowest path's saddles were relaxed in ωB97X-D3(BJ), in def2-TZVP with def2-SVP on C and H. So were that path's intermediates, and the reactants' complex and the deepest one where the potential binds them by over 34 kJ/mol, in one whole spin. That functional also gave the harmonic vibrations (by finite differences), the dipoles, the Mayer bond orders and the Hirshfeld charges, whose free atoms are spherical, spin-restricted Hartree–Fock ones.", "energies": "Single points on those structures in def2-TZVPD, with no counterpoise correction. ωB97M-V is the main method, and each molecule has the spin that is lowest in it. Open shells are unrestricted, and so is a singlet saddle, pair's complex or molecule with a partly filled d shell, where ωB97X-D3(BJ) finds that lower. Those states were tested for stability only in that functional, from which the others start. The d⁰ molecules of Cr, Ru and Os were tested too, unless a doubt says otherwise, but are taken as open shells only where all four functionals prefer that by 8 kJ/mol or more, since exact exchange favours it. Other singlet molecules are restricted and untested. r²SCAN has no exact exchange, and usually puts barriers too low. Spin–orbit coupling is left out, but for the levels of free O, OH and halogen atoms, which are from separate first-order PBE0 runs in our DFT code.", "CCSD(T)": "On restricted Hartree–Fock orbitals with a frozen core, in def2-TZVPP, plus MP2's change on going to def2-QZVPP. It isn't extrapolated to a complete basis. Transition metals' outer s and p shells, and the d shells of Ga to Br and In to I, are correlated in these valence bases with no counterpoise correction, which overbinds their saddles and complexes (by up to 26 kJ/mol, or 39%, in a few tests in MP2).", "thermal_terms": "Ideal gases at 1 bar, of rigid rotors with unscaled harmonic vibrations, each in one conformer. The entropy of modes under about 100 cm⁻¹ is damped by Grimme's formula. All the methods share these terms.", "rates": "Transition-state theory from the free reactants over each saddle, with Eckart's tunnelling. That is in series with their meeting, as hard spheres 5 Å across, and with the products' parting, by detailed balance with such a meeting (or for a single product, with its falling apart at kT/h). They're forward rates, in the limit of high pressure, with any complex in a steady state. An error of 10 kJ/mol changes one eightfold at 300 °C. The shared entropies' error can be tenfold too, and isn't in the spread."}, "known_errors": ["Against measurements on small molecules, ωB97M-V missed three of our five marks. Its reaction enthalpies are off by 7 kJ/mol on average (8%) in 27 cases with no transition metal, which passed, and by 20 (24%) in 14 with one, which missed. Its 16 rates of abstraction are off threefold on average, which passed. Its 12 other rates are off twentyfold, and their changes between like cases by 106%, which missed. The worst are its only two of transition metals: Ti(NMe2)4 with NH3 is ten million times too slow, for no known reason, and Fe(CO)4 with H2, which changes spin, 20,000 times too fast. Its 20 activation energies are off by 7 kJ/mol (42%), which missed. In that order CCSD(T), which lacks that Ti case, is off by 6%, 16%, elevenfold, eightfold and 21%. Four more cases have no calculated rate. Nearly all the rates are of silanes and germanes, and none is of Mo, W, Ru, Rh or Ir, nor of an exchange between centres, a silylation, an addition to an oxo or a transfer of O.", "In 47 random cases with a rate, most of them small, a separate search from other random starts gave one over ten times higher in 1 (2%), by 300,000 times, and over ten times lower in 2.", "DFT refines only the potential's lowest saddle for a stage, unless that fails. "], "molecules": {"WBr3F2": {"spin": "doublet", "reacting_bonds": ["W–Br 2.36 Å, order 1.25"], "charges_e": ["W +0.62"], "dipole_D": 0.48, "symmetry_number": 2}, "HF": {"spin": "singlet", "reacting_bonds": ["H–F 0.93 Å, order 0.97"], "dipole_D": 1.9, "symmetry_number": 1}, "WBr2F3": {"spin": "doublet", "reacting_bonds": ["W–F 1.89 Å, order 0.95"], "charges_e": ["W +0.71"], "dipole_D": 0.47, "symmetry_number": 1}, "HBr": {"spin": "singlet", "reacting_bonds": ["H–Br 1.42 Å, order 0.99"], "dipole_D": 0.95, "symmetry_number": 1}}, "reaction_enthalpy_at_298_K_kJ_mol": {"ωB97M-V": -8.1, "PW6B95-D3(BJ)": 2.5, "PBE0-D3(BJ)": 5.1, "r²SCAN-D4": -6.1, "CCSD(T)": 4.2, "range": "13.2 kJ/mol, of values near zero", "signs": "differ"}, "of_which_zero_point_kJ_mol": -5.0, "reaction_entropy_at_298_K_J_mol_K": 13.4, "ωB97M-V_reaction_free_energy_at_1_bar_kJ_mol": {"100 °C": -13.4, "200 °C": -15.1, "300 °C": -16.8, "400 °C": -18.5}, "paths": [{"whole_spin": "doublet", "tries": 216, "path": "The lowest found. A lower one may exist.", "stages": [{"saddle_between": "the reactants' complex and the products' complex, by descents in DFT", "imaginary_mode_cm-1": "638i", "enthalpy_over_the_free_reactants_at_298_K_kJ_mol": {"ωB97M-V": -21.6, "PW6B95-D3(BJ)": -13.6, "PBE0-D3(BJ)": -16.2, "r²SCAN-D4": -32.3, "CCSD(T)": -14.0, "range": "18.7 kJ/mol, 96% of their mean size", "signs": "agree"}, "of_which_zero_point_kJ_mol": -4.4, "entropy_at_298_K_J_mol_K": -147.6, "parting": ["W–Br 2.70 Å, order 0.49", "H–F 1.35 Å, order 0.25"], "forming": ["W–F 2.04 Å, order 0.58", "H–Br 1.58 Å, order 0.68"], "charge_on_the_first_reactants_atoms_e": 0.07, "spin_on_them": 0.96, "structure_Å": "W 0.00 0.00 0.00; Br 1.69 -1.45 0.86; Br 1.23 0.72 -1.94; Br -2.27 1.41 -0.37; F 0.45 1.47 0.99; F -0.95 -1.28 -0.91; F -1.32 -0.37 1.51; H -2.17 0.48 0.89"}], "lowest_complexes_found": [{"what": "the reactants' complex", "enthalpy_over_the_free_reactants_at_298_K_kJ_mol": {"ωB97M-V": -49.5, "PW6B95-D3(BJ)": -42.9, "PBE0-D3(BJ)": -41.5, "r²SCAN-D4": -50.2, "range": "8.7 kJ/mol, 19% of their mean size", "signs": "agree"}, "entropy_at_298_K_J_mol_K": -131.5, "parting": ["W–Br 2.50 Å, order 0.88", "H–F 0.95 Å, order 0.87"], "forming": ["W–F 2.35 Å, order 0.24", "H–Br 2.41 Å, order 0.08"], "charge_on_the_first_reactants_atoms_e": -0.13, "spin_on_them": 0.99}]}], "rates": {"°C": [100, 200, 300, 400], "log10_rate_constant_cm3_per_molecule_and_s": {"ωB97M-V": [-11.1, -11.6, -11.8, -12.0], "PW6B95-D3(BJ)": [-12.2, -12.4, -12.5, -12.6], "PBE0-D3(BJ)": [-11.8, -12.1, -12.3, -12.4], "r²SCAN-D4": [-9.8, -10.4, -10.9, -11.2], "CCSD(T)": [-12.2, -12.4, -12.5, -12.6], "range": [2.4, 2.0, 1.6, 1.4]}, "ωB97M-V_log10_chance_per_collision": [-1.8, -2.3, -2.6, -2.8], "ωB97M-V_limited_at_300_°C_by": "a saddle", "ωB97M-V_tunnelling_factor_at_the_highest_saddle": [1.0, 1.0, 1.0, 1.0]}, "doubts": ["An open 5d shell has strong spin–orbit coupling, which is left out, and can move these energies by tens of kJ/mol.", "Some of these results are doubtful; see the notes after them."], "notes_on_the_results": {"doubts": ["Its highest saddle lies below the free reactants in electronic energy, where transition-state theory overstates the rate. No barrier was sought on the way into the complex before it."]}, "run_times": ["search over shapes, conformers and spins, with the learned potential OrbMol-v2, 4 runs (2 to 6 atoms): 12 to 21 s each on 4 vCPUs (AMD EPYC, Intel Xeon).", "ωB97X-D3(BJ) relaxations and vibrations, and single points in four functionals, in PySCF, 2 runs (6 atoms): 3,966 to 4,605 s each on 16 vCPUs (AMD EPYC).", "ωB97X-D3(BJ) relaxations and vibrations, and single points in four functionals, in PySCF, 2 runs (2 atoms): 10 s each on 4 vCPUs (AMD EPYC).", "search for a reaction's path, with the learned potential OrbMol-v2, 2 runs (8 atoms): 99 to 400 s each on 16 vCPUs (AMD EPYC, Intel Xeon).", "ωB97X-D3(BJ) saddle search and vibrations, and single points in four functionals, in PySCF (8 atoms): 4,303 s on 8 vCPUs (AMD EPYC).", "ωB97X-D3(BJ) relaxation of a complex, its vibrations, and single points in four functionals, in PySCF (8 atoms): 3,815 s on 8 vCPUs (AMD EPYC).", "CCSD(T) in a triple-zeta basis, and MP2 in that and a quadruple-zeta one, in PySCF, 2 runs (6 to 8 atoms): 9,126 to 15,595 s each on 32 vCPUs (AMD EPYC, Intel Xeon).", "CCSD(T) in a triple-zeta basis, and MP2 in that and a quadruple-zeta one, in PySCF, 2 runs (2 atoms): 4 to 6 s each on 4 vCPUs (AMD EPYC).", "CCSD(T) in a triple-zeta basis, and MP2 in that and a quadruple-zeta one, in PySCF (6 atoms): 5,741 s on 16 vCPUs (AMD EPYC)."]}